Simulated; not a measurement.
{"title": "Diffusion of Be through WSi₂, as an interstitial", "series": ["Be in silicides, between the sites", "Guests in WSi₂, between the sites"], "method": "Plane-wave PAW DFT in our DFT code, in a neutral periodic cell of the ideal crystal, of fixed size, at 0 K, with no zero-point energy or spin–orbit coupling. The learned potential PET-OMat-S 1.0 proposed starting structures, and gives none of the values. r²SCAN relaxed them with quicker settings: a 2×2×2 k-mesh, a smearing of 0.2 eV, coarser grids, larger cores for a host's late metals, and plane waves that fade out around 390 eV. r²SCAN's energies are single points at those structures, on a 5×5×5 mesh (interpolated from a coarser one) with that cutoff at 390 eV and a search for lower electronic and magnetic states, and are extrapolated from a smearing of 0.1 eV to none. PBEsol, RPBE and optB86b-vdW gave single points on the coarse mesh, with spin only where r²SCAN has moments and with those structures stretched to each one's own lattice, and take r²SCAN's correction for the mesh.", "search": "The potential found 4 forms and tried 23 paths between them. r²SCAN then made 8 relaxations, screened the saddles that could matter by single points, and made 3 climbing-image elastic bands, from bent starts. No saddle's vibrations were calculated. The search lets the guest push out a host atom that stays near, but adds no other defect to the ideal crystal. This is diffusion through the perfect lattice, while in a real film grain boundaries are often much faster.", "definitions": "The migration barrier is the highest saddle of the lowest path found on which the guest can travel without end, over the defect's lowest form. The highest saddle over the guest's own element is the solution energy plus the barrier. The guest comes from hexagonal close-packed Be. A relaxation volume is by how much the defect would swell the crystal at a fixed shape (which the bulk modulus also assumes), and directions are on the conventional cell's three axes.", "known_errors": "Interstitials' barriers in compounds haven't been checked against measurements. In tests, a final mesh 1.6 times as dense moved 9 barriers by 0.01 eV on average (0.4% of their size, and 0.03 eV at most), and 21 vacancies' formation energies by 0.03 eV on average (1.4% of their size, and 0.13 eV at most). Cells of twice the size moved 14 barriers by 0.09 eV on average (3.0% of their size, and 0.39 eV at most), and 12 vacancies' formation energies by 0.07 eV on average (2.3% of their size, and 0.29 eV at most). VASP in our DFT code's place moved 7 barriers by 0.01 eV on average (0.3% of their size, and 0.02 eV at most), and 4 vacancies' formation energies by 0.01 eV on average (0.3% of their size, and 0.02 eV at most). The search can miss a lower path or form. Of 53 routes that a test searched again, twice as hard and with other potentials, 4 ended with a saddle or a resting form over 0.1 eV lower, and 2 with one that much higher, by up to 23% of the barrier. ", "host": {"name": "WSi₂", "structure": "tetragonal MoSi₂ type", "space_group": "I4/mmm (139)", "r²SCAN lattice constants, Å": [3.212, 3.212, 7.804], "r²SCAN bulk modulus, GPa": 234, "supercell": "192 sites, at least 15.03 Å from their images", "formation energy, eV per atom": {"r²SCAN": -0.31, "PBEsol": -0.45, "RPBE": -0.3, "optB86b-vdW": -0.31}, "r²SCAN mean Bader charges, e": {"W": 0.09, "Si": -0.04}, "r²SCAN chemical potentials, in eV from the pure elements'": {"W-rich": {"W": 0.0, "Si": -0.47}, "Si-rich": {"W": -0.94, "Si": 0.0}}}, "values": {"migration barrier, eV": {"r²SCAN": 3.03, "PBEsol": 2.79, "RPBE": 2.63, "optB86b-vdW": 2.67}, "solution energy, eV": {"r²SCAN": 2.43, "PBEsol": 2.5, "RPBE": 2.41, "optB86b-vdW": 2.38}, "highest saddle over the guest's own element, eV": {"r²SCAN": 5.47, "PBEsol": 5.29, "RPBE": 5.04, "optB86b-vdW": 5.05}, "directions": "That barrier is for travel along [0 0 1] or any equivalent.", "migration barrier in all three dimensions (an upper bound), eV": {"r²SCAN": 3.34, "PBEsol": 3.16, "RPBE": 3.01, "optB86b-vdW": 3.04}, "agreement": "r²SCAN, PBEsol, RPBE and optB86b-vdW put the migration barrier from 2.63 to 3.03 eV, a spread of 13% of r²SCAN's value."}, "rates": {"about": "Each is log₁₀ of a rate in s⁻¹, as ν exp(−E/kT) with that functional's energy. ν is 10 THz, the frequency in a sine-shaped well of the limiting hop's r²SCAN height, length and mass. That leaves out the entropy and the number of equivalent hops, which can add two or more decades, and an error of 0.1 eV is 0.75 decades at 400 °C.", "one interstitial's passages over the highest saddle": {"100 °C": {"r²SCAN": -27.9, "PBEsol": -24.7, "RPBE": -22.5, "optB86b-vdW": -23.1}, "400 °C": {"r²SCAN": -9.7, "PBEsol": -7.9, "RPBE": -6.7, "optB86b-vdW": -7.0}, "800 °C": {"r²SCAN": -1.2, "PBEsol": -0.1, "RPBE": 0.7, "optB86b-vdW": 0.5}}}, "the lowest form, in r²SCAN": {"form": "The guest lies off the sites, 1.74 Å from the nearest.", "guest's nearest atoms' distances, Å": {"Si": [2.01, 2.01, 2.02, 2.02], "W": [2.5, 2.5, 2.5, 2.5]}, "guest's Bader charge, e": 1.39, "guest's Bader volume, Å³": 2.0, "guest's moment, μB": 0.0, "relaxation volume, Å³": 9.2, "atoms around the guest (x y z from it, Å)": "Si 0.00 -1.88 -0.72; Si 1.88 0.00 0.72; Si -1.88 0.00 0.72; Si 0.00 1.88 -0.72; W 0.00 -1.60 1.92; W 1.60 0.00 -1.92; W -1.60 0.00 -1.92; W 0.00 1.60 1.92"}, "the highest saddle, in r²SCAN": {"on a hop in which": "the guest moves 3.9 Å", "guest's nearest atoms' distances, Å": {"W": [2.03, 2.03], "Si": [2.07, 2.07, 2.29, 2.29]}, "guest's Bader charge, e": 1.38, "guest's Bader volume, Å³": 2.0, "guest's moment, μB": 0.0, "relaxation volume, Å³": 14.1, "atoms around the guest (x y z from it, Å)": "W -1.96 0.00 0.53; W 1.96 0.00 0.53; Si 0.00 -1.87 -0.87; Si 0.00 1.88 -0.87; Si 0.00 -1.54 1.70; Si 0.00 1.54 1.70; Si 1.64 0.00 -2.08; Si -1.64 0.00 -2.08"}, "path": {"about": "Energies here are r²SCAN's with the quicker settings, over form A, which is the lowest with the final ones. These hops can be repeated without end, and each round advances the guest by 3.9 Å along [0 0 1] on average.", "forms": {"A": {"energy, eV": 0.0, "form": "The guest lies off the sites, 1.74 Å from the nearest."}}, "hops": [{"from": "A", "to": "A", "in which": "the guest moves 3.9 Å", "top, eV": 3.1}]}, "run_times": ["r²SCAN relaxation of the perfect supercell, in our DFT code (192 atoms): 130 s on 16 vCPUs (AMD EPYC).", "r²SCAN single points at the full cutoff, on the fine mesh with a search for lower electronic states, and on the coarse mesh, in our DFT code (192 atoms): 956 s on 32 vCPUs (AMD EPYC).", "single points in PBEsol, RPBE, optB86b-vdW, in our DFT code (192 atoms): 189 s on 8 vCPUs (AMD EPYC).", "relaxations of a reference crystal or molecule in each functional, in our DFT code, 8 runs (1 to 8 atoms): 4 to 53 s each on 8 vCPUs (AMD EPYC).", "a search for forms and paths with the learned potential PET-OMat-S 1.0, which only proposes structures (193 atoms): 4,492 s on 8 vCPUs (AMD EPYC).", "a stretch of the search for the lowest path, which is many r²SCAN relaxations and elastic bands, in our DFT code (193 atoms): 158 s on one H100.", "r²SCAN single points at the full cutoff, on the fine mesh with a search for lower electronic states, and on the coarse mesh, in our DFT code, 3 runs (193 atoms): 45 to 52 s each on one H100.", "single points in PBEsol, RPBE, optB86b-vdW, in our DFT code (193 atoms): 24 s on one H100."]}